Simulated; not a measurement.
{"material": "R-3 La₄Ti₃O₁₂(10-14) on Fd-3m Si(100)", "family": "junctions of semiconductors and insulators", "design": {"substrate": "Si", "film": "La4Ti3O12", "fit": 1}, "method": "One abrupt interface between two stoichiometric slabs in vacuum, at 0 K, with the film strained to the substrate. Indices are on the axes of each space group's standard setting. Each crystal was relaxed beforehand in r²SCAN+rVV10 in VASP. The learned potential PET-MAD ranked its faces and endings, and with D3 chose the arrangement, and but for magnetic metals and some other magnets set the film's thinning and inner displacements and each slab's far face, which DFT holds as they are. r²SCAN+rVV10 in our DFT code (PAW, 480 eV, dipole correction) relaxed up to 6 Å on each side of the interface, and the same atoms of each slab alone, for up to three pairs of endings. The values are those of the pair with the highest work of separation less the cost of its two cuts, which is the potential's less what the bare slabs gain in DFT. Band edges are those of the unstrained bulk crystals in HSE06, plus any spin–orbit shift from r²SCAN in VASP, lined up by the atoms' potentials in each slab's middle, and followed to the interface along any field there.", "check_against_measurements": {"summary": "The valence offsets were compared with published measurements on 103 pairs, whatever face was measured, and the conduction offsets on 40, many of them derived from measured gaps. They were 0.91 and 0.93 eV off (root mean square). Half of the valence offsets were within 0.38 eV, but 19 missed by over 1 eV, and the worst by 3.9 eV. Sorted afterwards, those with a face that is said to be made neutral by a partly filled plane, or with a warning of a field, did no better than predicting no change, and those with a gap of over 6 eV were about 1.2 eV off. The work and the dipole are unchecked. About a fifth of the library was added after this comparison: most of its magnets, ordered alloys and semimetals, every crystal of over 24 atoms, and those with Pr, Nd or a noble gas.", "properties": {"valence offset": {"bar": "missed, with a mean error in a change of 0.92 eV, against a bar of 0.35 and 1.76 for predicting no change", "least_change_taken_as_resolved": "0.95 eV"}, "conduction offset": {"bar": "missed, with a mean error in a change of 0.70 eV, against a bar of 0.35 and 1.42 for predicting no change", "least_change_taken_as_resolved": "0.95 eV"}}}, "known_limit": "Our DFT code often warns that a k-mesh, which is shifted off Γ, lacks the crystal's symmetry. For 107 bulk crystals with that warning, the HSE06 gaps were within 0.1 eV of VASP's. Its effect on the slabs is untested.", "warnings": ["Nothing tests how far the two crystals would react in time, or whether this interface could be grown. Other faces, endings or oxygen contents can give very different values."], "caution": "Some of these results are doubtful; see the notes after them.", "substrate": {"formula": "Si", "space_group": "Fd-3m", "lattice_lengths_A": [5.431, 5.431, 5.431], "face": "(100)", "cells_in_the_ending": 1, "outer_planes_before_relaxing": "Si, Si at 1.4 Å, Si at 2.7 Å", "hse06_gap_eV": 1.12, "r2scan_rvv10_gap_without_spin_orbit_coupling_eV": 0.72, "spin_orbit_coupling_included": false, "bare_ionisation_energy_eV": 5.03, "bare_electron_affinity_eV": 3.92}, "film": {"formula": "La4Ti3O12", "space_group": "R-3", "lattice_lengths_A": [5.55, 5.55, 26.082], "face": "(10-14)", "cells_in_the_ending": 1, "outer_planes_before_relaxing": "LaO, O at 0.6 Å, TiO at 1.0 Å, LaO at 1.5 Å (the cut goes through a plane of La₂O₃, and leaves it partly filled, with LaO)", "on_the_relaxed_bare_face": "each element's outermost atom lies at a depth of 0.0 Å for O, 0.5 Å for La and 1.2 Å for Ti", "note": "The lattice lengths are the unstrained crystal's, and the bare levels the strained film's.", "hse06_gap_eV": 4.5, "r2scan_rvv10_gap_without_spin_orbit_coupling_eV": 3.38, "spin_orbit_coupling_included": true, "bare_ionisation_energy_eV": 5.96, "bare_electron_affinity_eV": 1.46}, "fit": "1 cell of La₄Ti₃O₁₂(10-14) on 4 of Si(100), with [1-210] along [001], in 59.0 Å² and 171 atoms; the film is strained by +0.6% and −2.1% in the plane and +0.6% along its normal", "values": {"valence_offset_eV": -3.31, "conduction_offset_eV": 0.07, "work_of_separation_J_per_m2": 1.65, "shortest_distance_across_A": 1.69, "interface_dipole_eV": -2.38, "alignment": "between types I and II, as the two conduction edges are nearly level"}, "standard_errors": {}, "definitions": {"valence_offset_eV": "The film's valence edge less the substrate's.", "conduction_offset_eV": "The film's conduction edge less the substrate's.", "work_of_separation_J_per_m2": "The energy to part the interface into two relaxed slabs, with the film still strained.", "shortest_distance_across_A": "The shortest distance between an atom of the substrate and one of the film.", "interface_dipole_eV": "How far joining raises the film's levels against the substrate's, from where a common vacuum level puts them."}, "search": ["the learned potential PET-MAD, with D3's dispersion, relaxed 32 placings of 2 pairs of endings, and has a work of separation of 1.71 J/m² for this one", "Si ends, before relaxing and in one cell of its face, in Si, Si at 1.4 Å, Si at 2.7 Å", "La₄Ti₃O₁₂ ends, before relaxing and in one cell of its face, in LaO, O at 0.6 Å, TiO at 1.0 Å, LaO at 1.5 Å (the cut goes through a plane of La₂O₃, and leaves it partly filled, with LaO)", "the far face of Si, away from the interface, is capped with hydrogen, which the count of atoms includes"], "other_endings": ["in the same DFT with La₄Ti₃O₁₂ ending in O, LaO at 0.5 Å, TiO at 1.2 Å, LaO at 1.7 Å (the cut goes through a plane of La₂O₂, and leaves it partly filled, with LaO), which ranks 0.20 J/m² behind: valence offset −3.56 eV, conduction offset −0.18 eV, dipole −1.66 eV and work of separation 1.40 J/m², with a bare ionisation energy of 6.93 eV for La₄Ti₃O₁₂ and O–Si nearest across (its joined cell's furthest atom, of Si, moved 0.94 Å; less sure, for states deep in a bare slab's gap)"], "bonding": "shortest distance across 1.69 Å (O–Si, the film's atom first); contacts within 1.17 times their covalent radii and 0.7 Å of both atoms' shortest: O–Si 3.4 per nm² at 1.69–1.71 Å, La–Si 8.5 per nm² at 3.06–3.69 Å", "structure": {"cell_A": [[3.84, 3.84, 0.0], [-7.681, 7.681, 0.0], [0.0, 0.0, 57.6]], "symbols": "Si Si Si Si Si Si Si Si Si Si Si Si Si Si Si Si Si H H Si Si Si Si Si Si Si Si Si Si Si Si Si Si Si Si Si H H Si Si Si Si Si Si Si Si Si Si Si Si Si Si Si Si Si H H Si Si Si Si Si Si Si Si Si Si Si Si Si Si Si Si Si H H La O O Ti O O La O O Ti O O La O O Ti O La O O La O Ti O O La O O Ti O O La O O Ti O La O O La O Ti O O La O O Ti O O La O O Ti O La O O La O Ti O O La O O Ti O O La O O Ti O La O O La O Ti O O La O O Ti O O La O O Ti O O La", "substrate_atoms": 76, "positions_from_the_learned_potential_A": [[-1.92, 6.06, 7.98], [-3.84, 5.74, 9.28], [0.0, 7.66, 10.63], [-1.92, 3.84, 11.99], [-1.92, 5.76, 13.34], [-3.84, 5.76, 14.7], [-3.84, 3.84, 16.06], [-1.92, 3.84, 17.42], [-1.92, 5.76, 18.77], [-3.84, 5.76, 20.13], [-3.84, 3.84, 21.49], [-1.92, 3.84, 22.85], [-1.92, 5.76, 24.2], [-3.84, 5.77, 25.63], [-0.05, 7.62, 26.95], [-1.93, 3.89, 28.23], [-2.5, 5.72, 29.62], [-1.93, 7.53, 7.76], [-1.92, 5.5, 6.61], [-5.76, 6.06, 7.98], [-3.84, 9.58, 9.28], [-3.84, 7.66, 10.63], [-1.92, 7.68, 11.99], [-5.76, 5.76, 13.34], [-3.84, 9.6, 14.7], [-3.84, 7.68, 16.06], [-1.92, 7.68, 17.42], [-5.76, 5.76, 18.77], [-3.84, 9.6, 20.13], [-3.84, 7.68, 21.49], [-1.92, 7.68, 22.85], [-5.76, 5.76, 24.2], [-3.83, 9.56, 25.51], [-3.79, 7.76, 26.98], [-1.91, 7.7, 28.45], [-5.0, 5.84, 29.7], [-5.77, 7.53, 7.76], [-1.92, 9.34, 6.61], [1.92, 2.22, 7.98], [-0.0, 1.9, 9.28], [-3.84, 11.5, 10.63], [-5.76, 7.68, 11.99], [-5.76, 9.6, 13.34], [0.0, 1.92, 14.7], [0.0, 0.0, 16.06], [-5.76, 7.68, 17.42], [-5.76, 9.6, 18.77], [0.0, 1.92, 20.13], [-7.68, 7.68, 21.49], [-5.76, 7.68, 22.85], [-5.76, 9.6, 24.2], [0.0, 1.9, 25.6], [-3.79, 11.41, 26.89], [-5.74, 7.69, 28.32], [1.28, 1.92, 29.59], [1.91, 3.69, 7.76], [-5.76, 9.34, 6.61], [-1.92, 2.22, 7.98], [-0.0, 5.74, 9.28], [0.0, 3.82, 10.63], [1.92, 3.84, 11.99], [1.92, 5.76, 13.34], [0.0, 5.76, 14.7], [0.0, 3.84, 16.06], [1.92, 3.84, 17.42], [-1.92, 1.92, 18.77], [0.0, 5.76, 20.13], [0.0, 3.84, 21.49], [1.92, 3.84, 22.85], [1.92, 5.76, 24.2], [-0.01, 5.78, 25.51], [-0.0, 3.91, 26.88], [1.95, 3.78, 28.2], [-1.21, 1.93, 29.32], [-1.93, 3.69, 7.76], [1.92, 5.5, 6.61], [0.11, 6.38, 50.48], [1.62, 4.79, 50.99], [-2.05, 7.52, 49.96], [2.78, 4.05, 49.81], [-4.64, 6.22, 49.66], [-3.6, 10.3, 49.84], [-5.5, 8.46, 49.13], [-0.11, 1.43, 48.93], [-2.56, 3.56, 48.96], [-2.11, 9.03, 48.95], [1.84, 3.29, 48.49], [-0.45, 5.42, 48.51], [-2.88, 6.02, 48.08], [-0.96, 8.08, 47.66], [-3.67, 8.39, 47.72], [0.47, 6.67, 47.37], [-5.74, 6.64, 47.26], [-0.13, 3.32, 47.14], [-6.18, 9.09, 46.75], [1.85, 5.59, 46.75], [3.42, 3.59, 46.55], [-2.47, 4.27, 46.37], [-4.89, 8.02, 46.02], [-0.62, 6.14, 45.83], [-3.27, 6.71, 45.56], [-1.65, 8.68, 45.42], [-3.96, 9.38, 45.09], [1.45, 3.46, 45.05], [-2.12, 5.31, 44.81], [-5.69, 7.17, 44.58], [-0.28, 1.24, 44.53], [1.16, 5.85, 44.23], [-1.03, 3.82, 44.17], [-3.58, 4.62, 43.74], [0.59, 2.6, 43.63], [-1.44, 6.32, 43.29], [-3.84, 10.89, 43.01], [-2.28, 8.83, 42.93], [-5.69, 9.36, 42.8], [-4.13, 7.31, 42.72], [1.15, 4.19, 42.44], [-0.88, 7.91, 42.1], [-0.55, 2.06, 41.99], [0.74, 6.7, 41.56], [-1.45, 4.66, 41.5], [-3.85, 5.44, 41.2], [-6.12, 7.19, 41.15], [1.83, 5.2, 40.92], [-1.74, 7.06, 40.69], [-4.01, 8.81, 40.64], [1.27, 1.9, 40.34], [2.92, 3.71, 40.28], [0.37, 4.51, 39.85], [-3.14, 10.18, 39.74], [-1.33, 2.38, 39.4], [-3.73, 6.94, 39.12], [-2.17, 4.88, 39.04], [-1.74, 9.26, 38.91], [-0.18, 7.2, 38.83], [-6.42, 7.92, 38.55], [-0.78, 3.96, 38.21], [-4.28, 9.64, 38.1], [0.85, 2.75, 37.67], [2.5, 4.55, 37.6], [0.1, 5.33, 37.31], [-2.17, 7.08, 37.26], [-5.74, 8.94, 37.03], [-1.59, 3.08, 36.77], [-3.92, 4.87, 36.74], [-2.45, 9.43, 36.46], [-4.65, 7.45, 36.34], [0.52, 0.64, 35.84], [-3.04, 6.22, 35.84], [-4.93, 9.94, 35.57], [0.21, 6.77, 35.35], [1.73, 4.75, 35.12], [-1.7, 5.23, 35.07], [-0.08, 3.18, 34.58], [-2.29, 7.74, 34.59], [3.12, 3.79, 34.41], [-4.25, 5.83, 34.12], [-2.95, 10.25, 33.71], [-5.11, 8.21, 33.85], [0.11, 1.12, 33.2], [-2.15, 3.21, 33.36], [-1.96, 8.82, 32.97], [2.17, 2.9, 33.07], [-0.1, 4.97, 32.88], [-2.45, 5.69, 32.69], [-0.62, 7.55, 32.19], [-3.41, 8.02, 32.23], [0.75, 6.26, 32.06], [-5.59, 6.13, 31.26], [2.01, 5.53, 30.86], [-4.07, 11.11, 31.36]], "relaxed_positions_A": [[-1.92, 6.06, 7.98], [-3.84, 5.74, 9.28], [0.0, 7.66, 10.63], [-1.92, 3.84, 11.99], [-1.92, 5.76, 13.34], [-3.84, 5.76, 14.7], [-3.84, 3.84, 16.06], [-1.92, 3.84, 17.42], [-1.92, 5.76, 18.77], [-3.84, 5.76, 20.13], [-3.84, 3.84, 21.49], [-1.92, 3.84, 22.85], [-1.92, 5.76, 24.2], [-3.84, 5.78, 25.64], [-0.05, 7.63, 26.95], [-1.93, 3.91, 28.22], [-2.51, 5.72, 29.62], [-1.93, 7.53, 7.76], [-1.92, 5.5, 6.61], [-5.76, 6.06, 7.98], [-3.84, 9.58, 9.28], [-3.84, 7.66, 10.63], [-1.92, 7.68, 11.99], [-5.76, 5.76, 13.34], [-3.84, 9.6, 14.7], [-3.84, 7.68, 16.06], [-1.92, 7.68, 17.42], [-5.76, 5.76, 18.77], [-3.84, 9.6, 20.13], [-3.84, 7.68, 21.49], [-1.92, 7.68, 22.85], [-5.76, 5.76, 24.2], [-3.83, 9.56, 25.51], [-3.79, 7.76, 26.99], [-1.91, 7.71, 28.45], [-5.0, 5.85, 29.69], [-5.77, 7.53, 7.76], [-1.92, 9.34, 6.61], [1.92, 2.22, 7.98], [-0.0, 1.9, 9.28], [-3.84, 11.5, 10.63], [-5.76, 7.68, 11.99], [-5.76, 9.6, 13.34], [0.0, 1.92, 14.7], [0.0, 0.0, 16.06], [-5.76, 7.68, 17.42], [-5.76, 9.6, 18.77], [0.0, 1.92, 20.13], [-7.68, 7.68, 21.49], [-5.76, 7.68, 22.85], [-5.76, 9.6, 24.2], [0.0, 1.91, 25.6], [-3.78, 11.41, 26.89], [-5.75, 7.72, 28.33], [1.29, 1.95, 29.61], [1.91, 3.69, 7.76], [-5.76, 9.34, 6.61], [-1.92, 2.22, 7.98], [-0.0, 5.74, 9.28], [0.0, 3.82, 10.63], [1.92, 3.84, 11.99], [1.92, 5.76, 13.34], [0.0, 5.76, 14.7], [0.0, 3.84, 16.06], [1.92, 3.84, 17.42], [-1.92, 1.92, 18.77], [0.0, 5.76, 20.13], [0.0, 3.84, 21.49], [1.92, 3.84, 22.85], [1.92, 5.76, 24.2], [-0.01, 5.79, 25.51], [0.0, 3.92, 26.87], [1.94, 3.79, 28.19], [-1.19, 1.94, 29.31], [-1.93, 3.69, 7.76], [1.92, 5.5, 6.61], [0.12, 6.38, 50.46], [1.63, 4.79, 50.96], [-2.05, 7.52, 49.94], [2.79, 4.05, 49.78], [-4.64, 6.22, 49.63], [-3.6, 10.3, 49.81], [-5.5, 8.46, 49.11], [-0.11, 1.43, 48.9], [-2.55, 3.56, 48.94], [-2.11, 9.03, 48.93], [1.84, 3.29, 48.47], [-0.44, 5.42, 48.49], [-2.87, 6.02, 48.06], [-0.96, 8.08, 47.63], [-3.67, 8.39, 47.69], [0.47, 6.67, 47.34], [-5.74, 6.64, 47.23], [-0.13, 3.32, 47.12], [-6.18, 9.09, 46.73], [1.86, 5.59, 46.73], [3.42, 3.59, 46.52], [-2.47, 4.27, 46.35], [-4.88, 8.02, 46.0], [-0.62, 6.14, 45.81], [-3.27, 6.71, 45.54], [-1.65, 8.68, 45.39], [-3.95, 9.38, 45.07], [1.46, 3.46, 45.02], [-2.12, 5.31, 44.79], [-5.69, 7.17, 44.55], [-0.28, 1.24, 44.51], [1.16, 5.85, 44.21], [-1.03, 3.82, 44.15], [-3.58, 4.62, 43.72], [0.6, 2.6, 43.61], [-1.43, 6.32, 43.26], [-3.84, 10.89, 42.99], [-2.28, 8.83, 42.9], [-5.69, 9.36, 42.78], [-4.12, 7.31, 42.69], [1.16, 4.19, 42.42], [-0.88, 7.91, 42.07], [-0.55, 2.06, 41.96], [0.74, 6.7, 41.54], [-1.44, 4.66, 41.47], [-3.85, 5.44, 41.17], [-6.12, 7.19, 41.13], [1.83, 5.2, 40.89], [-1.74, 7.06, 40.66], [-4.01, 8.81, 40.61], [1.27, 1.9, 40.31], [2.92, 3.71, 40.26], [0.37, 4.51, 39.82], [-3.14, 10.18, 39.71], [-1.33, 2.38, 39.37], [-3.73, 6.94, 39.09], [-2.17, 4.88, 39.01], [-1.74, 9.26, 38.88], [-0.18, 7.2, 38.8], [-6.42, 7.92, 38.52], [-0.77, 3.96, 38.18], [-4.28, 9.64, 38.07], [0.85, 2.75, 37.64], [2.5, 4.55, 37.58], [0.1, 5.33, 37.28], [-2.17, 7.08, 37.24], [-5.74, 8.94, 37.0], [-1.59, 3.08, 36.76], [-3.92, 4.86, 36.72], [-2.45, 9.45, 36.39], [-4.64, 7.45, 36.34], [0.51, 0.6, 35.86], [-3.03, 6.22, 35.82], [-4.98, 9.94, 35.54], [0.2, 6.79, 35.3], [1.74, 4.77, 35.09], [-1.69, 5.21, 35.06], [-0.08, 3.2, 34.58], [-2.29, 7.72, 34.58], [3.12, 3.8, 34.36], [-4.25, 5.81, 34.14], [-2.95, 10.24, 33.75], [-5.11, 8.22, 33.78], [0.14, 1.12, 33.19], [-2.12, 3.22, 33.33], [-1.95, 8.85, 32.93], [2.18, 2.93, 33.03], [-0.09, 5.01, 32.89], [-2.45, 5.7, 32.68], [-0.6, 7.58, 32.18], [-3.39, 8.01, 32.22], [0.76, 6.28, 32.03], [-5.56, 6.14, 31.28], [2.02, 5.55, 30.86], [-4.08, 11.14, 31.28]], "largest_force_eV_per_A": 0.015}, "notes_on_the_results": {"warnings": ["Alone, the slab of Si has states deep in its gap, as a face that isn't fully reconstructed does. Its bare levels, the dipole and the work may therefore be far from a real surface's, and so may the line-up where the crystals hardly bond.", "La₄Ti₃O₁₂'s bare levels, and so the dipole, are those of its partly filled plane, and may be far from a real surface's. So may the line-up, where the crystals hardly bond."]}, "run_times": ["structure search with the learned potential PET-MAD and D3 (171 atoms): 360 s on 16 vCPUs (AMD EPYC).", "r²SCAN+rVV10 potentials and edges of a bulk crystal in our DFT code, 2 runs (2 to 19 atoms): 5 to 8 s each on 16 vCPUs (AMD EPYC, Intel Xeon).", "HSE06 band edges of a bulk crystal in our DFT code (2 atoms): 6 s on 16 vCPUs (Intel Xeon).", "HSE06 band edges of a bulk crystal in our DFT code (19 atoms): 15 s on 60 vCPUs (AMD EPYC).", "r²SCAN+rVV10 relaxation of a slab in our DFT code, 5 runs (76 to 171 atoms): 40 to 635 s each on 16 vCPUs (AMD EPYC).", "r²SCAN+rVV10 single point of a slab in our DFT code, 5 runs (76 to 171 atoms): 19 to 129 s each on 16 vCPUs (AMD EPYC)."]}